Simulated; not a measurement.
{"series": "Local modes of Ag_Zn–N_O in wurtzite ZnO, by charge", "what_changes": "the charge", "about": "These values are gathered from the members' own records, and the series may have further members that aren't given here. A pair of members is compared in the methods that have both. The methods disagree on it if two put it in opposite orders, each by more than any stated margin, and it's otherwise too close to tell if one is within that margin. Signs are counted likewise. A percentage is null where the mean size is within the margin. Agreement between methods doesn't show that they're right.", "quantities": [{"quantity": "the harmonic wavenumber of the highest local vibrational mode of the defect's light atoms and their neighbours, in cm⁻¹", "methods_and_checks": ["Plane-wave PAW DFT in VASP, by finite displacements, in cells of 64 to 224 sites. Each method relaxes the defect itself, on one fixed lattice. A mode counts as local only outside the host's phonon bands, so a defect with none may still vibrate faster than one whose mode lies in a gap between them. Another method's value is for the mode that is highest in r²SCAN, though it may not be that method's own highest. It's r²SCAN's value times their ratio, which may be from a smaller cell or fewer k-points. A small v is a vacancy. For modes of heavier atoms, r²SCAN passed a check against 45 measured lines in semiconductors, with none in an oxide. It found no mode for one. Its harmonic values of the rest were 2.0% off on average and 9% at worst, and its changes between defects in one host were 8% off, with the right sign in 269 of the 270 that were over 3%. HSE06 was about 2% off, and PBEsol and RPBE 3 to 4% too low."], "members": [{"member": "-1", "note": "In r²SCAN it lies 8% above the host's phonon bands. The light atom with the largest share is N (84%), which is nearest to Zn at 1.91 Å and Zn at 1.91 Å.", "r²SCAN": 629.0, "HSE06": 633.0, "PBEsol": 613.0, "RPBE": 626.0}, {"member": "0", "note": "In r²SCAN no such mode was found."}, {"member": "+2", "note": "In r²SCAN it lies 128% above the host's phonon bands. The light atom with the largest share is N (54%), which is nearest to O at 1.27 Å and Zn at 2.03 Å.", "r²SCAN": 1333.0, "HSE06": 1461.0, "PBEsol": 1316.0, "RPBE": 1339.0}], "agreement": {"margin": 10.0, "all methods": {"on_each_member's_sign": {"agree": 2, "disagree": 0}, "on_each_pair's_order": {"agree": 1, "disagree": 0}}, "HSE06 against r²SCAN": {"on_each_member's_sign": {"agree": 2, "disagree": 0}, "on_each_pair's_order": {"agree": 1, "disagree": 0}, "mean_difference": 66.0, "mean_absolute_difference_as_percent_of_the_mean_size": 6.7, "mean_absolute_difference_in_changes_between_members_as_percent_of_their_mean_size": 17.6}, "PBEsol against r²SCAN": {"on_each_member's_sign": {"agree": 2, "disagree": 0}, "on_each_pair's_order": {"agree": 1, "disagree": 0}, "mean_difference": -16.5, "mean_absolute_difference_as_percent_of_the_mean_size": 1.7, "mean_absolute_difference_in_changes_between_members_as_percent_of_their_mean_size": 0.1}, "RPBE against r²SCAN": {"on_each_member's_sign": {"agree": 2, "disagree": 0}, "on_each_pair's_order": {"agree": 1, "disagree": 0}, "mean_difference": 1.5, "mean_absolute_difference_as_percent_of_the_mean_size": 0.5, "mean_absolute_difference_in_changes_between_members_as_percent_of_their_mean_size": 1.3}}}]}